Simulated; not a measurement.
{"material": "amorphous Si₈₀Sr₁₄Ti₆ oxide", "family": "silicate, aluminate and oxynitride glasses", "design": {"Al": 0, "Mg": 0, "Sr": 14, "La": 0, "Y": 0, "Sc": 0, "Ta": 0, "Ti": 6, "nitrogen": 0}, "nominal_atomic_percent": {"Si": 27.97, "Sr": 4.89, "Ti": 2.1, "O": 65.03}, "method": "One small cell of this glass, which a learned potential quenched from the melt. r²SCAN in the DFT code relaxed the atoms without spin, in a cell whose volume the potential had set, and HSE06 was run on the result. A gap lies between a cell's highest filled and lowest empty levels at Γ, so tail and defect states count. The formation energy is from the elements' crystals and O₂ and N₂ molecules, with no correction. The quench is many orders of magnitude faster than any real melt's, and the glass has no hydrogen or pores, so a deposited film may be denser or lighter. This composition may crystallise or unmix when it is really melted.", "check_against_measurements": "None of these values has been checked against measurements.", "atoms_in_the_cell": {"O": 52, "Si": 22, "Sr": 4, "Ti": 2}, "shows_crystalline_order": false, "formation_energy_ev_per_atom": -3.003, "r2scan_gap_ev": 2.978, "hse06_gap_ev": 4.292, "relaxation": {"converged": true, "steps": 7, "energy_change_ev": -0.112, "largest_force_left_ev_per_angstrom": 0.052}, "structure_from_the_learned_potential": {"cubic_cell_side_angstrom": 10.669, "positions_angstrom": {"O": [[2.084, 5.283, 3.824], [9.058, 8.379, 7.804], [5.749, 7.098, 9.515], [9.131, 5.47, 7.539], [0.263, 3.422, 3.394], [5.06, 7.971, 5.679], [10.078, 1.232, 4.435], [0.494, 6.596, 9.401], [4.512, 5.803, 2.738], [4.416, 8.9, 8.41], [2.052, 4.762, 10.462], [7.216, 10.407, 9.998], [6.465, 6.628, 1.205], [1.192, 6.932, 1.272], [10.338, 5.925, 3.187], [7.299, 9.252, 5.245], [6.933, 4.68, 10.051], [3.145, 2.858, 8.742], [3.686, 0.213, 1.858], [8.231, 0.731, 1.563], [1.315, 10.583, 0.523], [4.261, 5.465, 5.288], [4.696, 0.717, 7.736], [8.711, 1.919, 9.715], [0.736, 8.226, 3.747], [4.384, 0.96, 4.348], [2.711, 9.93, 6.577], [6.478, 2.192, 0.26], [2.734, 0.035, 9.146], [9.896, 3.006, 7.544], [4.519, 3.919, 10.664], [6.919, 4.58, 2.827], [1.973, 2.087, 5.028], [8.32, 3.743, 5.524], [0.118, 4.772, 5.644], [2.47, 7.306, 5.853], [2.932, 9.486, 3.95], [3.049, 7.172, 10.024], [0.429, 9.511, 8.842], [9.535, 8.19, 2.011], [5.734, 2.977, 8.489], [5.464, 9.43, 3.318], [0.516, 1.423, 9.111], [6.631, 7.176, 3.656], [9.272, 0.351, 7.63], [0.133, 9.392, 6.103], [8.274, 6.909, 10.027], [2.522, 2.271, 0.582], [3.874, 3.394, 3.738], [4.096, 6.42, 7.673], [4.16, 2.76, 6.291], [1.399, 1.175, 2.71]], "Si": [[1.69, 6.362, 10.5], [0.139, 7.346, 2.485], [3.589, 2.273, 4.868], [0.738, 1.938, 3.953], [4.249, 7.362, 8.966], [7.701, 1.095, 0.075], [4.401, 2.352, 7.817], [10.118, 9.595, 7.539], [3.668, 4.993, 3.854], [0.529, 4.891, 4.073], [6.165, 5.926, 2.679], [9.723, 1.727, 8.476], [6.837, 6.241, 10.354], [4.114, 10.372, 3.354], [5.933, 3.41, 10.051], [2.27, 0.904, 1.404], [3.007, 3.461, 10.271], [3.559, 10.2, 7.885], [9.455, 4.207, 6.497], [1.204, 0.051, 9.596], [6.125, 8.457, 4.518], [3.979, 6.805, 6.107]], "Sr": [[6.826, 9.719, 7.708], [8.242, 2.787, 3.396], [7.468, 8.933, 1.236], [9.385, 9.719, 4.023]], "Ti": [[9.513, 6.776, 8.673], [1.804, 8.858, 5.232]]}}, "structure_relaxed_by_dft": {"cubic_cell_side_angstrom": 10.669, "positions_angstrom": {"O": [[2.085, 5.291, 3.823], [9.104, 8.393, 7.814], [5.705, 7.053, 9.501], [9.148, 5.481, 7.544], [0.266, 3.416, 3.437], [5.037, 7.967, 5.657], [10.072, 1.212, 4.437], [0.47, 6.579, 9.412], [4.488, 5.798, 2.719], [4.429, 8.9, 8.402], [2.048, 4.753, 10.456], [7.22, 10.418, 9.97], [6.431, 6.652, 1.191], [1.189, 6.903, 1.27], [10.326, 5.905, 3.193], [7.282, 9.249, 5.233], [6.932, 4.67, 10.045], [3.148, 2.842, 8.758], [3.702, 0.245, 1.89], [8.217, 0.721, 1.549], [1.339, 10.594, 0.545], [4.276, 5.457, 5.268], [4.686, 0.713, 7.707], [8.71, 1.916, 9.702], [0.75, 8.172, 3.757], [4.366, 0.959, 4.394], [2.7, 9.899, 6.598], [6.48, 2.185, 0.253], [2.774, 0.047, 9.172], [9.908, 3.017, 7.539], [4.524, 3.934, 10.649], [6.884, 4.57, 2.761], [1.956, 2.078, 5.063], [8.353, 3.786, 5.509], [0.153, 4.797, 5.665], [2.46, 7.296, 5.822], [2.922, 9.493, 3.963], [3.016, 7.171, 9.987], [0.483, 9.531, 8.847], [9.545, 8.185, 2.017], [5.733, 2.956, 8.487], [5.45, 9.452, 3.342], [0.53, 1.434, 9.142], [6.604, 7.167, 3.646], [9.324, 0.355, 7.638], [0.14, 9.383, 6.102], [8.229, 6.919, 10.005], [2.541, 2.284, 0.603], [3.867, 3.386, 3.749], [4.063, 6.419, 7.651], [4.149, 2.786, 6.301], [1.415, 1.18, 2.738]], "Si": [[1.675, 6.35, 10.494], [0.128, 7.318, 2.489], [3.559, 2.277, 4.888], [0.723, 1.935, 3.987], [4.227, 7.364, 8.941], [7.703, 1.091, 0.068], [4.393, 2.349, 7.82], [10.167, 9.606, 7.553], [3.664, 4.986, 3.842], [0.538, 4.888, 4.087], [6.14, 5.924, 2.655], [9.748, 1.746, 8.483], [6.805, 6.227, 10.353], [4.105, 10.383, 3.382], [5.935, 3.401, 10.047], [2.282, 0.921, 1.433], [3.014, 3.461, 10.277], [3.557, 10.194, 7.881], [9.486, 4.218, 6.484], [1.242, 0.071, 9.616], [6.113, 8.446, 4.511], [3.972, 6.796, 6.083]], "Sr": [[6.874, 9.776, 7.692], [8.243, 2.812, 3.372], [7.489, 8.961, 1.198], [9.392, 9.694, 4.037]], "Ti": [[9.498, 6.774, 8.681], [1.794, 8.841, 5.215]]}}, "run_times": ["a learned potential's quench at 7 K/ps in LAMMPS, 4 melts to a run, 4 runs (400 to 401 atoms): 2,776 to 3,240 s each on 4 vCPUs (Intel Xeon).", "a learned potential's quench of 6 small cells in LAMMPS (80 atoms): 281 s on 4 vCPUs (AMD EPYC).", "r²SCAN relaxation, 6 runs (80 atoms): 26 to 94 s each on 16 vCPUs (AMD EPYC, Intel Xeon).", "r²SCAN single point, 6 runs (80 atoms): 6 to 11 s each on 16 vCPUs (AMD EPYC, Intel Xeon).", "HSE06 single point, 6 runs (80 atoms): 13 to 33 s each on 16 vCPUs (AMD EPYC, Intel Xeon)."]}